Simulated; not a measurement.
{"property": "how strain changes a point defect's energies", "host": "In0.5Ga0.5As ordered in (001) planes", "formula": "InGaAs2", "defect": "Be on a site of Ga paired with Si on a site of In", "symbol": "Be_Ga–Si_In", "method": "Plane-wave PAW DFT, in a supercell of 256 sites with one k-point away from Γ, Gaussian smearing of 0.01 eV and no symmetry, at 0 K and without vibrations, dispersion or spin–orbit coupling. Each charge starts from its own lowest site, structure and spin, which a search of many sites, rebonded shapes and random moves had found in r²SCAN and HSE06, without strain and with an older build. HSE06 relaxed the atoms to 0.005 eV/Å without strain, and to 0.01 at each strain of the series. DD-r²SCAN and r²SCAN each moved the atoms again, without strain. Each method has its own lattice and elastic constants, and its cutoff's middle is 390 eV in HSE06, 450 eV in DD-r²SCAN and 450 eV in r²SCAN. DD-r²SCAN is a dielectric-dependent global hybrid on r²SCAN, whose 8.0% of exact exchange is the inverse of r²SCAN's optical permittivity. Each relaxed cell was searched for lower electronic states. A strained one starts from the unstrained structure and magnetic order, so another form may come lower under strain. Dipoles come from the stress less the perfect supercell's, averaged over the defect's own symmetry.", "known_error": "Against measurements, and as a share of their mean size, HSE06 missed the volumes of 12 dopants in Si, Ge, GaAs and diamond by 20% on average, the pressure shifts of 16 levels in Si, Ge, GaAs and InP by 19%, and the traceless dipoles of 6 defects in Si and diamond by 26%, with every clear sign right. Most of those levels' shifts are largely the band's own. No other host was checked, and so no oxide or nitride.", "definitions": "Strain and stress are positive in tension. The conventional cell's a lies along x and its b in the plane of x and y, and tensors are listed as xx, yy, zz, yz, xz and xy. The elastic dipole is minus the formation energy's slope in the strain, with the atoms' chemical potentials fixed. The relaxation volume is that energy's slope in the pressure, where 1 Å³ is 6.24 meV/GPa. It's the crystal's change of volume at a fixed number of sites. An atom's listed neighbours are only its nearest, and may leave out bonds that are over about a tenth longer. This ordered cell's [1 0 0] is zinc blende's [1 1 0]. Under biaxial strain the crystal is a film on the named plane with a free face, and under uniaxial stress a bar along the named direction with free sides, both by linear elasticity. Slopes are for the printed orientation under each equivalent plane or direction. The series takes at each sign the one that lowers the energy most, as if the defect could turn. The values hold only for the printed form and its copies under the host's symmetry. Any form on an unlike site or along an unlike bond wasn't strained, though it can lie close in energy and have slopes of the other sign.", "notes": [], "host_crystal": {"space_group": "P-4m2", "a_b_c_Å": {"HSE06": [4.16, 4.16, 5.926], "DD-r²SCAN": [4.144, 4.144, 5.91], "r²SCAN": [4.153, 4.153, 5.922]}, "volume_per_atom_Å3": {"HSE06": 25.64, "DD-r²SCAN": 25.38, "r²SCAN": 25.54}, "bulk_modulus_GPa": {"HSE06": 64, "DD-r²SCAN": 66, "r²SCAN": 64}, "elastic_constants_in_HSE06_GPa": {"C11": 119, "C12": 24, "C13": 47, "C33": 100, "C44": 47, "C66": 25}, "band_gap_eV": {"HSE06": 0.61, "DD-r²SCAN": 0.67, "r²SCAN": 0.3}, "gap_under_pressure_meV_per_GPa": {"HSE06": 103.9, "DD-r²SCAN": 99.5, "r²SCAN": 96.0}}, "states": [{"charge": 0, "net_spin_μB": 0, "structure_in_HSE06": {"point_group_within_0.04_Å": "1", "in_words": "One Si has 4 As at 2.41 to 2.42 Å, and lies on a site of In, which in the perfect crystal has 4 neighbours at a mean 2.62 Å. One Be has 4 As at 2.30 to 2.41 Å, and lies on a site of Ga, which in the perfect crystal has 4 neighbours at a mean 2.49 Å.", "nearest_atoms_Å": ["Si -1.04 -0.99 -1.44", "Be 1.04 0.99 1.44", "As 2.99 1.06 0.22", "As 1.03 -0.89 2.76", "As 1.01 2.96 2.71", "As -0.93 0.88 0.06", "As -1.04 -2.94 -0.01", "As 0.88 -1.02 -2.91", "As -2.96 -1.02 -2.92"]}, "Bader_charges_and_volumes_in_HSE06": "Si +1.08 e and 15.8 Å³; Be +1.54 e and 3.2 Å³; the perfect host's As -0.83 e and 31.3 Å³; the perfect host's Ga +0.83 e and 17.1 Å³; the perfect host's In +0.84 e and 22.9 Å³", "elastic_dipole_eV": {"HSE06": [-11.1, -11.3, -12.6, 0.0, 0.1, 0.0], "DD-r²SCAN": [-10.9, -11.0, -12.4, 0.0, 0.1, 0.0], "r²SCAN": [-10.7, -10.8, -12.2, 0.0, 0.0, 0.0]}, "relaxation_volume_Å3": {"HSE06": -29.1, "DD-r²SCAN": -27.7, "r²SCAN": -28.1}, "slopes_of_the_formation_energy": {"meV_per_%_of_biaxial_strain": {"(0 0 1)": {"HSE06": 105, "DD-r²SCAN": 99, "r²SCAN": 98}}, "meV_per_%_of_strain_under_uniaxial_stress": {"[1 0 0]": {"HSE06": 51, "DD-r²SCAN": 48, "r²SCAN": 47}, "[0 1 0]": {"HSE06": 52, "DD-r²SCAN": 50, "r²SCAN": 49}}}}], "agreement_of_the_methods": "Each of the defect's volumes and slopes has 3 methods. Of the 4 that aren't close to zero, they agree on every sign, and their range is a median 7% of the largest size.", "series_in_HSE06": {"hydrostatic_pressure": {"volume_change_%": [-1.5, 0.0, 1.5], "pressure_GPa": [1.0, 0.0, -0.92], "band_gap_eV": [0.708, 0.608, 0.509], "charge_0": {"change_in_formation_energy_meV": [-179, 0, 170], "mean_distance_from_Si_to_its_4_nearest_As_Å": [2.404, 2.416, 2.427], "mean_distance_from_Be_to_its_4_nearest_As_Å": [2.32, 2.337, 2.354]}}, "biaxial_strain_on_(0 0 1)": {"strain_%": [-2.0, -1.0, 0.0, 1.0, 2.0], "stress_GPa": [-2.12, -1.02, 0.0, 0.96, 1.85], "volume_change_per_unit_strain": 1.05, "band_gap_eV": [0.675, 0.645, 0.608, 0.566, 0.484], "charge_0": {"change_in_formation_energy_meV": [-214, -106, 0, 104, 206], "mean_distance_from_Si_to_its_4_nearest_As_Å": [2.403, 2.409, 2.416, 2.422, 2.429], "mean_distance_from_Be_to_its_4_nearest_As_Å": [2.313, 2.325, 2.337, 2.35, 2.363]}}, "uniaxial_stress_along_[1 0 0]_unless_another_is_named": {"strain_%": [-1.0, 0.0, 1.0], "stress_GPa": [-0.99, 0.0, 0.95], "volume_change_per_unit_strain": 0.52, "band_gap_eV": [0.587, 0.608, 0.552], "charge_0": {"direction": ["[0 1 0]", null, "[1 0 0]"], "change_in_formation_energy_meV": [-53, 0, 50], "mean_distance_from_Si_to_its_4_nearest_As_Å": [2.413, 2.416, 2.419], "mean_distance_from_Be_to_its_4_nearest_As_Å": [2.331, 2.337, 2.344]}}}, "run_times": ["HSE06 relaxation and search for lower states of the perfect supercell, in the DFT code (256 atoms): 104 s on one H200.", "HSE06 relaxation and search for lower states, in the DFT code (256 atoms): 115 s on one H100.", "HSE06 relaxations and searches for lower states under strain of the perfect supercell, in the DFT code, 4 runs (256 atoms): 194 to 353 s each on one H200.", "HSE06 relaxations and searches for lower states under strain, in the DFT code (256 atoms): 858 s on one H100.", "DD-r²SCAN relaxation and search for lower states of the perfect supercell, in the DFT code (256 atoms): 133 s on one H200.", "DD-r²SCAN relaxation and search for lower states, in the DFT code (256 atoms): 150 s on one H100.", "r²SCAN relaxation and search for lower states of the perfect supercell, in the DFT code (256 atoms): 312 s on 32 vCPUs (AMD EPYC).", "r²SCAN relaxation and search for lower states, in the DFT code (256 atoms): 564 s on 32 vCPUs (AMD EPYC 9755)."]}